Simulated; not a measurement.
{"material": "amorphous As₃₃Si₁₇Se₂₆.₅Te₂₃.₅", "family": "chalcogenide glasses", "design": {"Ge": 0, "As": 33, "Sb": 0, "Si": 17, "Ga": 0, "chalcogens": {"Se": 53, "Te": 47}}, "nominal_atomic_percent": {"As": 33, "Si": 17, "Se": 26.5, "Te": 23.5}, "method": "One small cell of this glass, which a learned potential quenched from the melt. r²SCAN-D3 in the DFT code relaxed the atoms without spin, in a cell whose volume the potential had set, and HSE06 was run on the result. A gap lies between a cell's highest filled and lowest empty levels at Γ. The gap without tail states leaves about four orbitals per hundred atoms out of each band. The formation energy is from the elements' crystals, with no correction. The quench is many orders of magnitude faster than any real melt's, and the glass has no hydrogen or pores, so a deposited film may be denser or lighter. This composition may crystallise or unmix when it is really melted. In tests r²SCAN-D3 lowered the potential's resting cells by 20 to 75 meV/atom, so the potential's structures are approximate.", "check_against_measurements": "None of these values has been checked against measurements.", "atoms_in_the_cell": {"As": 26, "Se": 21, "Si": 13, "Te": 19}, "shows_crystalline_order": false, "formation_energy_ev_per_atom": -0.054, "r2scan_gap_ev": 0.668, "r2scan_gap_without_tail_states_ev": 1.401, "hse06_gap_ev": 1.017, "hse06_gap_without_tail_states_ev": 1.792, "relaxation": {"converged": true, "steps": 17, "energy_change_ev": -2.056, "largest_force_left_ev_per_angstrom": 0.051}, "structure_from_the_learned_potential": {"cubic_cell_side_angstrom": 13.649, "positions_angstrom": {"As": [[7.417, 10.883, 1.975], [2.231, 6.334, 11.87], [9.709, 8.537, 3.339], [8.999, 3.049, 3.55], [6.964, 5.165, 6.025], [8.857, 10.522, 0.022], [6.758, 7.593, 6.712], [4.295, 3.525, 13.546], [0.769, 11.919, 3.071], [4.338, 9.62, 4.204], [0.893, 8.669, 6.787], [9.321, 12.891, 13.093], [6.92, 9.92, 12.322], [3.184, 9.595, 9.876], [0.707, 3.055, 12.721], [5.64, 12.053, 12.381], [7.112, 0.363, 12.89], [9.041, 5.268, 4.682], [13.136, 4.108, 10.803], [3.409, 0.912, 7.632], [0.279, 0.781, 11.767], [10.877, 4.51, 6.168], [6.859, 3.167, 2.304], [0.352, 11.2, 7.57], [9.385, 10.988, 3.499], [3.919, 7.153, 4.48]], "Se": [[2.877, 3.085, 11.636], [3.845, 5.286, 7.709], [0.327, 0.943, 5.832], [11.25, 8.506, 1.465], [1.797, 2.701, 8.087], [0.744, 5.094, 5.309], [0.922, 2.082, 2.267], [0.974, 7.907, 2.756], [11.981, 11.461, 6.241], [0.887, 8.318, 12.356], [11.47, 0.202, 3.235], [2.884, 12.987, 3.61], [0.504, 7.196, 8.673], [12.409, 4.878, 2.037], [3.603, 2.761, 4.763], [9.99, 2.625, 0.041], [13.118, 10.625, 9.728], [8.916, 5.875, 0.706], [7.89, 10.884, 5.393], [12.707, 13.233, 13.475], [11.646, 5.634, 11.988]], "Si": [[10.869, 4.746, 0.289], [6.593, 9.07, 4.793], [12.496, 7.072, 2.703], [4.392, 7.288, 6.773], [5.58, 12.468, 10.034], [1.913, 1.31, 4.192], [13.381, 0.137, 1.92], [8.039, 3.803, 0.329], [2.495, 4.013, 6.343], [0.921, 8.9, 10.151], [12.94, 12.88, 4.724], [3.114, 9.068, 7.556], [1.59, 7.191, 4.87]], "Te": [[6.786, 0.55, 1.846], [10.315, 8.587, 7.619], [6.434, 3.988, 12.048], [3.138, 13.113, 9.793], [6.311, 10.547, 8.521], [10.137, 2.131, 7.121], [8.569, 9.874, 10.201], [5.362, 2.483, 8.567], [7.634, 4.79, 8.563], [4.329, 7.394, 10.649], [7.242, 0.622, 9.369], [4.022, 11.094, 6.367], [11.892, 1.814, 10.442], [8.023, 1.587, 5.474], [3.497, 5.948, 0.505], [7.037, 8.234, 2.388], [10.287, 5.929, 8.408], [11.731, 7.626, 5.091], [9.862, 12.458, 10.543]]}}, "structure_relaxed_by_dft": {"cubic_cell_side_angstrom": 13.649, "positions_angstrom": {"As": [[7.818, 11.075, 1.976], [2.099, 6.39, 11.952], [9.656, 8.442, 3.563], [8.827, 2.77, 3.56], [6.852, 4.903, 6.012], [8.992, 10.654, 13.521], [6.894, 7.401, 6.501], [4.084, 3.593, 13.646], [1.261, 11.985, 2.805], [4.262, 9.595, 4.14], [1.215, 8.641, 7.0], [9.338, 13.028, 12.973], [6.822, 9.934, 12.651], [3.168, 9.646, 10.011], [0.58, 3.098, 12.529], [5.587, 12.022, 12.391], [7.047, 0.308, 12.878], [8.877, 5.026, 4.611], [12.97, 4.356, 10.799], [3.783, 1.233, 7.602], [0.091, 1.0, 11.338], [10.803, 4.405, 5.984], [6.724, 3.073, 2.31], [0.477, 11.101, 7.471], [9.5, 10.897, 3.776], [3.784, 7.21, 4.546]], "Se": [[2.822, 3.153, 11.62], [3.741, 5.405, 7.818], [0.544, 0.828, 5.638], [11.111, 8.523, 1.608], [1.799, 2.668, 8.022], [0.63, 5.191, 5.516], [1.012, 2.122, 2.055], [0.86, 7.979, 2.873], [12.237, 11.397, 5.984], [0.734, 8.387, 12.383], [11.746, 13.391, 2.881], [3.239, 13.197, 3.379], [0.384, 7.223, 8.732], [12.248, 4.897, 2.143], [3.561, 3.028, 4.666], [9.921, 2.808, 0.101], [13.101, 10.675, 9.632], [8.836, 6.042, 0.803], [7.699, 10.825, 5.367], [13.293, 13.07, 13.176], [11.568, 5.872, 12.098]], "Si": [[10.774, 4.93, 0.361], [6.512, 8.973, 4.655], [12.374, 7.098, 2.858], [4.546, 7.273, 6.757], [5.852, 12.424, 10.041], [2.045, 1.398, 3.992], [0.039, 0.076, 1.668], [7.94, 3.952, 0.474], [2.475, 4.132, 6.403], [0.889, 8.949, 10.18], [13.301, 12.751, 4.434], [3.461, 9.102, 7.73], [1.478, 7.253, 4.943]], "Te": [[6.919, 0.417, 1.866], [10.156, 8.358, 8.141], [6.258, 4.322, 12.27], [3.402, 13.042, 9.47], [6.436, 10.332, 8.687], [10.273, 1.892, 6.714], [8.165, 9.04, 10.405], [5.334, 2.564, 9.212], [7.606, 4.477, 8.484], [4.311, 7.481, 10.958], [7.533, 0.636, 9.506], [3.685, 11.112, 6.248], [11.542, 2.111, 10.428], [7.81, 1.466, 5.589], [2.969, 5.858, 0.743], [6.825, 8.6, 2.143], [10.294, 5.658, 8.349], [11.666, 7.585, 5.228], [9.926, 12.696, 10.457]]}}, "run_times": ["a learned potential's quench at 0.5 K/ps in LAMMPS, 4 melts to a run, 4 runs (400 atoms): 5,284 to 5,389 s each on 4 vCPUs (AMD EPYC).", "a learned potential's quench of 6 small cells in LAMMPS (80 atoms): 158 s on 4 vCPUs (Intel Xeon).", "r²SCAN-D3 relaxation, 6 runs (78 to 80 atoms): 157 to 412 s each on 16 vCPUs (AMD EPYC, Intel Xeon).", "r²SCAN-D3 single point, 6 runs (78 to 80 atoms): 11 to 41 s each on 16 vCPUs (AMD EPYC, Intel Xeon).", "HSE06 single point, 6 runs (78 to 80 atoms): 27 to 43 s each on 16 vCPUs (AMD EPYC, Intel Xeon)."]}